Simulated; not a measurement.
{"material": "P-3m1 Er₂O₂Se(01-11) on C2/c CaGa₄O₇(110)", "family": "junctions of semiconductors and insulators", "design": {"substrate": "CaGa4O7", "film": "Er2O2Se", "fit": 1}, "method": "One abrupt interface between two stoichiometric slabs in vacuum, at 0 K, with the film strained to the substrate. Indices are on the axes of each space group's standard setting. Each crystal was relaxed beforehand in r²SCAN+rVV10 in VASP. The learned potential PET-MAD ranked its faces and endings, and with D3 chose the arrangement, and but for magnetic metals and some other magnets set the film's thinning and inner displacements and each slab's far face, which DFT holds as they are. r²SCAN+rVV10 in our DFT code (PAW, 480 eV, dipole correction) relaxed up to 6 Å on each side of the interface, and the same atoms of each slab alone, for up to three pairs of endings. The values are those of the pair with the highest work of separation less the cost of its two cuts, which is the potential's less what the bare slabs gain in DFT. Band edges are those of the unstrained bulk crystals in HSE06, plus any spin–orbit shift from r²SCAN in VASP, lined up by the atoms' potentials in each slab's middle, and followed to the interface along any field there.", "check_against_measurements": {"summary": "The valence offsets were compared with published measurements on 103 pairs, whatever face was measured, and the conduction offsets on 40, many of them derived from measured gaps. They were 0.91 and 0.93 eV off (root mean square). Half of the valence offsets were within 0.38 eV, but 19 missed by over 1 eV, and the worst by 3.9 eV. Sorted afterwards, those with a face that is said to be made neutral by a partly filled plane, or with a warning of a field, did no better than predicting no change, and those with a gap of over 6 eV were about 1.2 eV off. The work and the dipole are unchecked. About a fifth of the library was added after this comparison: most of its magnets, ordered alloys and semimetals, every crystal of over 24 atoms, and those with Pr, Nd or a noble gas.", "properties": {"valence offset": {"bar": "missed, with a mean error in a change of 0.92 eV, against a bar of 0.35 and 1.76 for predicting no change", "least_change_taken_as_resolved": "0.95 eV"}, "conduction offset": {"bar": "missed, with a mean error in a change of 0.70 eV, against a bar of 0.35 and 1.42 for predicting no change", "least_change_taken_as_resolved": "0.95 eV"}}}, "known_limit": "Where our DFT code holds a lanthanide's 4f shell in the core, it uses pslibrary's PAW files with an added f projector. That projector was set by agreement with VASP, so a repeat in VASP isn't wholly independent.", "warnings": ["The 4f electrons of Er are held in the core, as for a trivalent atom, by pslibrary's PAW files with an added f projector that was set by agreement with VASP.", "Nothing tests how far the two crystals would react in time, or whether this interface could be grown. Other faces, endings or oxygen contents can give very different values."], "substrate": {"formula": "CaGa4O7", "space_group": "C2/c", "lattice_lengths_A": [13.099, 9.117, 5.619], "face": "(110)", "cells_in_the_ending": 1, "outer_planes_before_relaxing": "GaO, O at 0.7 Å, CaO at 1.1 Å, GaO at 1.5 Å", "on_the_relaxed_bare_face": "each element's outermost atom lies at a depth of 0.0 Å for O, 0.6 Å for Ga and 1.1 Å for Ca", "hse06_gap_eV": 4.48, "r2scan_rvv10_gap_without_spin_orbit_coupling_eV": 3.27, "spin_orbit_coupling_included": true, "bare_ionisation_energy_eV": 7.76, "bare_electron_affinity_eV": 3.28}, "film": {"formula": "Er2O2Se", "space_group": "P-3m1", "lattice_lengths_A": [3.767, 3.767, 6.712], "face": "(01-11)", "cells_in_the_ending": 1, "outer_planes_before_relaxing": "O, Er₂Se at 0.9 Å, O at 1.7 Å, O at 2.9 Å", "on_the_relaxed_bare_face": "each element's outermost atom lies at a depth of 0.0 Å for O, 0.4 Å for Se and 0.5 Å for Er", "note": "The lattice lengths are the unstrained crystal's, and the bare levels the strained film's.", "hse06_gap_eV": 2.97, "r2scan_rvv10_gap_without_spin_orbit_coupling_eV": 2.5, "spin_orbit_coupling_included": true, "bare_ionisation_energy_eV": 5.27, "bare_electron_affinity_eV": 2.3}, "fit": "3 cells of Er₂O₂Se(01-11) on 2 of CaGa₄O₇(110), with [11-2-3] along [1-10], in 87.7 Å² and 249 atoms; the film is strained by +4.8% and −0.9% in the plane and −1.1% along its normal", "values": {"valence_offset_eV": 2.63, "conduction_offset_eV": 1.12, "work_of_separation_J_per_m2": 1.69, "shortest_distance_across_A": 2.19, "interface_dipole_eV": 0.14, "alignment": "staggered (type II), with the lower conduction edge in CaGa₄O₇ and the higher valence edge in Er₂O₂Se"}, "standard_errors": {}, "definitions": {"valence_offset_eV": "The film's valence edge less the substrate's.", "conduction_offset_eV": "The film's conduction edge less the substrate's.", "work_of_separation_J_per_m2": "The energy to part the interface into two relaxed slabs, with the film still strained.", "shortest_distance_across_A": "The shortest distance between an atom of the substrate and one of the film.", "interface_dipole_eV": "How far joining raises the film's levels against the substrate's, from where a common vacuum level puts them."}, "search": ["the learned potential PET-MAD, with D3's dispersion, relaxed 32 placings, and has a work of separation of 1.61 J/m² for this one", "CaGa₄O₇ ends, before relaxing and in one cell of its face, in GaO, O at 0.7 Å, CaO at 1.1 Å, GaO at 1.5 Å", "Er₂O₂Se ends, before relaxing and in one cell of its face, in O, Er₂Se at 0.9 Å, O at 1.7 Å, O at 2.9 Å", "the potential has no spin, and was given Y in place of Er"], "other_endings": [], "bonding": "shortest distance across 2.19 Å (Er–O, the film's atom first); contacts within 1.17 times their covalent radii and 0.7 Å of both atoms' shortest: Er–O 5.7 per nm² at 2.19–2.52 Å, Se–Ga 2.3 per nm² at 2.33–2.35 Å, O–Ca 2.3 per nm² at 2.33–2.36 Å, Er–Ga 1.1 per nm² at 3.03 Å", "structure": {"cell_A": [[-1.682, 7.8, 0.0], [-11.237, 0.0, 0.0], [0.0, 0.0, 56.0]], "symbols": "O Ga O O Ca O Ga Ga O O Ga O O Ga O O Ga Ga O Ca O O Ga O O Ga O O Ca O Ga Ga O O Ga O O Ga O O Ga Ga O Ca O O Ga O O Ga O O Ca O Ga Ga O O Ga O O Ga O O Ga Ga O Ca O O Ga O O Ga O O Ca O Ga Ga O O Ga O O Ga O O Ga Ga O Ca O O Ga O O Ga O O Ca O Ga Ga O O Ga O O Ga O O Ga Ga O Ca O O Ga O O Ga O O Ca O Ga Ga O O Ga O O Ga O O Ga Ga O Ca O O Ga O O Er Se Er O O Er Se Er O O Er Se Er O O Er Se Er O O Er Se Er O O Er Se Er O O Er Se Er O O Er Se Er O O Er Se Er O O Er Se Er O O Er Se Er O O Er Se Er O O Er Se Er O O Er Se Er O O Er Se Er O O Er Se Er O O Er Se Er O O Er Se Er O O Er Se Er O O Er Se Er O O Er Se Er O", "substrate_atoms": 144, "positions_from_the_learned_potential_A": [[-2.36, 6.1, 7.11], [-6.47, 5.44, 7.72], [-3.04, 1.96, 7.8], [-5.22, 6.65, 8.05], [-4.79, 0.83, 8.22], [-6.38, 3.87, 8.58], [-3.5, 6.28, 8.54], [-2.49, 3.06, 9.03], [-2.6, 7.57, 9.46], [-3.59, 4.6, 9.41], [-5.18, 3.84, 10.05], [-4.85, 2.06, 10.22], [-2.02, 2.49, 10.74], [-1.51, 0.73, 10.87], [-4.83, 7.77, 11.42], [-5.81, 4.8, 11.44], [-4.31, 1.36, 11.82], [-4.95, 6.13, 12.33], [-0.35, 0.64, 12.34], [-1.96, 3.85, 12.63], [-3.23, 5.76, 12.82], [-3.73, 2.44, 13.14], [-2.15, 7.05, 13.6], [-6.04, 6.46, 13.79], [-6.31, 3.42, 14.51], [-4.58, 2.84, 14.7], [-3.0, 7.45, 15.16], [-3.5, 4.12, 15.48], [-4.77, 6.04, 15.67], [-4.69, 1.45, 15.95], [-1.78, 3.76, 15.97], [-0.73, 0.71, 16.49], [-6.54, 5.11, 16.84], [-1.88, 2.12, 16.89], [-3.53, 1.38, 17.42], [-4.77, 7.41, 17.57], [-0.28, 0.01, 18.12], [-1.51, 6.03, 18.28], [-3.16, 5.29, 18.8], [-4.13, 2.31, 18.85], [-4.32, 6.7, 19.21], [-3.27, 3.66, 19.73], [-5.97, 5.97, 19.74], [-5.9, 1.38, 20.03], [-1.54, 3.29, 20.22], [-3.73, 7.77, 20.54], [-6.08, 4.58, 21.0], [-4.35, 3.99, 21.19], [-4.63, 0.95, 21.9], [-2.9, 0.37, 22.1], [-1.32, 4.97, 22.56], [-1.82, 1.65, 22.88], [-3.09, 3.57, 23.07], [-4.69, 6.83, 23.4], [-5.73, 1.25, 23.34], [-6.33, 6.05, 23.87], [-4.89, 2.63, 24.16], [-1.81, 7.48, 24.29], [-3.46, 6.77, 24.81], [-3.07, 4.98, 24.91], [-5.88, 5.31, 25.48], [-5.52, 3.51, 25.57], [-1.39, 2.94, 26.48], [-3.89, 7.76, 26.26], [-2.68, 4.3, 26.58], [-1.59, 1.31, 27.35], [-4.25, 3.31, 26.9], [-5.63, 6.69, 27.42], [-5.58, 0.64, 27.65], [-2.63, 5.53, 27.86], [-4.58, 2.08, 28.19], [-3.01, 1.16, 28.53], [-7.97, 6.1, 7.11], [-12.09, 5.44, 7.72], [-8.66, 1.96, 7.8], [-10.84, 6.65, 8.05], [-10.41, 0.83, 8.22], [-12.0, 3.87, 8.58], [-9.12, 6.28, 8.54], [-8.11, 3.06, 9.03], [-8.22, 7.57, 9.46], [-9.21, 4.6, 9.41], [-10.8, 3.84, 10.05], [-10.47, 2.06, 10.22], [-7.64, 2.49, 10.74], [-7.12, 0.73, 10.87], [-10.45, 7.77, 11.42], [-11.43, 4.8, 11.44], [-9.93, 1.36, 11.82], [-10.57, 6.13, 12.33], [-5.97, 0.64, 12.34], [-7.58, 3.85, 12.63], [-8.85, 5.76, 12.82], [-9.35, 2.44, 13.14], [-7.76, 7.05, 13.6], [-11.66, 6.46, 13.79], [-11.93, 3.42, 14.51], [-10.2, 2.84, 14.7], [-8.62, 7.45, 15.16], [-9.12, 4.12, 15.48], [-10.39, 6.04, 15.67], [-10.31, 1.45, 15.95], [-7.39, 3.76, 15.97], [-6.34, 0.71, 16.49], [-12.16, 5.11, 16.84], [-7.5, 2.12, 16.89], [-9.15, 1.38, 17.42], [-10.39, 7.41, 17.57], [-5.9, 0.01, 18.12], [-7.13, 6.03, 18.28], [-8.78, 5.29, 18.8], [-9.75, 2.31, 18.85], [-9.94, 6.7, 19.21], [-8.89, 3.66, 19.73], [-11.59, 5.97, 19.74], [-11.52, 1.38, 20.03], [-7.16, 3.29, 20.22], [-9.35, 7.77, 20.54], [-11.7, 4.58, 21.0], [-9.97, 3.99, 21.19], [-10.25, 0.95, 21.9], [-8.52, 0.37, 22.1], [-6.94, 4.97, 22.56], [-7.44, 1.65, 22.88], [-8.71, 3.57, 23.07], [-10.29, 6.72, 23.31], [-11.32, 1.31, 23.36], [-11.95, 6.03, 23.88], [-10.51, 2.66, 24.29], [-7.52, 7.43, 24.29], [-9.17, 6.67, 24.79], [-8.7, 4.91, 25.04], [-11.58, 5.35, 25.57], [-11.01, 3.62, 25.72], [-7.1, 2.73, 26.24], [-9.91, 7.57, 26.16], [-8.07, 4.33, 26.68], [-7.26, 1.02, 27.03], [-9.78, 3.58, 27.15], [-11.9, 6.83, 27.45], [-11.18, 1.07, 28.21], [-7.2, 5.13, 28.01], [-9.76, 2.28, 28.42], [-8.38, 1.06, 28.51], [-8.95, 6.28, 48.89], [-7.07, 7.29, 48.3], [-7.17, 1.96, 48.39], [-8.97, 4.27, 47.94], [-7.09, 5.25, 47.2], [-5.34, 0.05, 46.12], [-7.2, 1.08, 45.41], [-9.0, 3.41, 45.2], [-7.05, 5.78, 45.04], [-8.92, 6.81, 44.35], [-7.16, 1.53, 43.12], [-5.28, 2.55, 42.4], [-7.08, 4.91, 42.27], [-8.88, 7.27, 42.13], [-5.32, 0.49, 41.42], [-5.25, 3.02, 40.21], [-7.12, 4.04, 39.5], [-8.92, 6.4, 39.36], [-5.29, 0.96, 39.23], [-7.15, 1.98, 38.51], [-7.09, 4.51, 37.31], [-8.95, 5.53, 36.6], [-5.33, 0.09, 36.46], [-7.13, 2.45, 36.32], [-8.99, 3.47, 35.61], [-8.87, 6.0, 34.39], [-7.04, 7.01, 33.56], [-7.13, 1.6, 33.44], [-8.93, 3.93, 33.41], [-7.06, 4.89, 32.55], [-7.0, 7.49, 31.36], [-7.26, 0.58, 30.57], [-9.06, 3.07, 30.55], [-7.09, 5.42, 30.19], [-9.02, 6.36, 29.88], [-5.2, 6.28, 48.89], [-3.32, 7.29, 48.3], [-3.43, 1.96, 48.39], [-5.22, 4.27, 47.94], [-3.35, 5.25, 47.2], [-1.59, 0.05, 46.12], [-3.45, 1.08, 45.41], [-5.26, 3.41, 45.2], [-3.31, 5.78, 45.04], [-5.17, 6.81, 44.35], [-3.42, 1.53, 43.12], [-1.53, 2.55, 42.4], [-3.34, 4.91, 42.27], [-5.14, 7.27, 42.13], [-1.57, 0.49, 41.42], [-1.51, 3.02, 40.21], [-3.37, 4.04, 39.5], [-5.17, 6.4, 39.36], [-1.54, 0.96, 39.23], [-3.41, 1.98, 38.51], [-3.34, 4.51, 37.31], [-5.21, 5.53, 36.6], [-1.58, 0.09, 36.46], [-3.38, 2.45, 36.32], [-5.24, 3.47, 35.61], [-5.2, 5.98, 34.36], [-3.3, 6.96, 33.61], [-3.42, 1.55, 33.47], [-5.2, 3.94, 33.34], [-3.35, 4.92, 32.58], [-3.2, 7.44, 31.4], [-3.39, 0.58, 30.69], [-5.29, 2.93, 30.26], [-3.12, 5.47, 30.05], [-5.12, 6.37, 29.68], [-1.46, 6.28, 48.89], [-10.81, 7.29, 48.3], [-10.92, 1.96, 48.39], [-1.48, 4.27, 47.94], [-10.84, 5.25, 47.2], [-9.08, 0.05, 46.12], [-10.95, 1.08, 45.41], [-1.51, 3.41, 45.2], [-10.8, 5.78, 45.04], [-12.67, 6.81, 44.35], [-10.91, 1.53, 43.12], [-9.03, 2.55, 42.4], [-10.83, 4.91, 42.27], [-12.63, 7.27, 42.13], [-9.06, 0.49, 41.42], [-9.0, 3.02, 40.21], [-10.86, 4.04, 39.5], [-1.43, 6.4, 39.36], [-9.04, 0.96, 39.23], [-10.9, 1.98, 38.51], [-10.84, 4.51, 37.31], [-1.46, 5.53, 36.6], [-9.07, 0.09, 36.46], [-10.87, 2.45, 36.32], [-1.5, 3.47, 35.61], [-1.46, 6.0, 34.39], [-10.78, 7.05, 33.73], [-10.92, 1.58, 33.53], [-1.5, 3.91, 33.34], [-10.8, 4.95, 32.78], [-10.76, 7.55, 31.59], [-10.95, 0.67, 30.76], [-1.41, 3.15, 30.47], [-10.78, 5.44, 30.64], [-12.4, 6.53, 29.76]], "relaxed_positions_A": [[-2.36, 6.1, 7.11], [-6.47, 5.44, 7.72], [-3.04, 1.96, 7.8], [-5.22, 6.65, 8.05], [-4.79, 0.83, 8.22], [-6.38, 3.87, 8.58], [-3.5, 6.28, 8.54], [-2.49, 3.06, 9.03], [-2.6, 7.57, 9.46], [-3.59, 4.6, 9.41], [-5.18, 3.84, 10.05], [-4.85, 2.06, 10.22], [-2.02, 2.49, 10.74], [-1.51, 0.73, 10.87], [-4.83, 7.77, 11.42], [-5.81, 4.8, 11.44], [-4.31, 1.36, 11.82], [-4.95, 6.13, 12.33], [-0.35, 0.64, 12.34], [-1.96, 3.85, 12.63], [-3.23, 5.76, 12.82], [-3.73, 2.44, 13.14], [-2.15, 7.05, 13.6], [-6.04, 6.46, 13.79], [-6.31, 3.42, 14.51], [-4.58, 2.84, 14.7], [-3.0, 7.45, 15.16], [-3.5, 4.12, 15.48], [-4.77, 6.04, 15.67], [-4.69, 1.45, 15.95], [-1.78, 3.76, 15.97], [-0.73, 0.71, 16.49], [-6.54, 5.11, 16.84], [-1.88, 2.12, 16.89], [-3.53, 1.38, 17.42], [-4.77, 7.41, 17.57], [-0.28, 0.01, 18.12], [-1.51, 6.03, 18.28], [-3.16, 5.29, 18.8], [-4.13, 2.31, 18.85], [-4.32, 6.7, 19.21], [-3.27, 3.66, 19.73], [-5.97, 5.97, 19.74], [-5.9, 1.38, 20.03], [-1.54, 3.29, 20.22], [-3.73, 7.77, 20.54], [-6.08, 4.58, 21.0], [-4.35, 3.99, 21.19], [-4.63, 0.95, 21.9], [-2.9, 0.37, 22.1], [-1.32, 4.97, 22.56], [-1.82, 1.65, 22.88], [-3.09, 3.57, 23.07], [-4.68, 6.82, 23.39], [-5.72, 1.25, 23.34], [-6.32, 6.04, 23.88], [-4.91, 2.66, 24.13], [-1.81, 7.48, 24.29], [-3.47, 6.77, 24.81], [-3.04, 4.98, 24.91], [-5.84, 5.31, 25.49], [-5.52, 3.51, 25.58], [-1.39, 2.95, 26.49], [-3.9, 7.8, 26.23], [-2.7, 4.31, 26.59], [-1.6, 1.31, 27.36], [-4.23, 3.26, 26.88], [-5.59, 6.69, 27.44], [-5.58, 0.63, 27.67], [-2.71, 5.57, 27.85], [-4.58, 2.07, 28.2], [-3.01, 1.12, 28.53], [-7.97, 6.1, 7.11], [-12.09, 5.44, 7.72], [-8.66, 1.96, 7.8], [-10.84, 6.65, 8.05], [-10.41, 0.83, 8.22], [-12.0, 3.87, 8.58], [-9.12, 6.28, 8.54], [-8.11, 3.06, 9.03], [-8.22, 7.57, 9.46], [-9.21, 4.6, 9.41], [-10.8, 3.84, 10.05], [-10.47, 2.06, 10.22], [-7.64, 2.49, 10.74], [-7.12, 0.73, 10.87], [-10.45, 7.77, 11.42], [-11.43, 4.8, 11.44], [-9.93, 1.36, 11.82], [-10.57, 6.13, 12.33], [-5.97, 0.64, 12.34], [-7.58, 3.85, 12.63], [-8.85, 5.76, 12.82], [-9.35, 2.44, 13.14], [-7.76, 7.05, 13.6], [-11.66, 6.46, 13.79], [-11.93, 3.42, 14.51], [-10.2, 2.84, 14.7], [-8.62, 7.45, 15.16], [-9.12, 4.12, 15.48], [-10.39, 6.04, 15.67], [-10.31, 1.45, 15.95], [-7.39, 3.76, 15.97], [-6.34, 0.71, 16.49], [-12.16, 5.11, 16.84], [-7.5, 2.12, 16.89], [-9.15, 1.38, 17.42], [-10.39, 7.41, 17.57], [-5.9, 0.01, 18.12], [-7.13, 6.03, 18.28], [-8.78, 5.29, 18.8], [-9.75, 2.31, 18.85], [-9.94, 6.7, 19.21], [-8.89, 3.66, 19.73], [-11.59, 5.97, 19.74], [-11.52, 1.38, 20.03], [-7.16, 3.29, 20.22], [-9.35, 7.77, 20.54], [-11.7, 4.58, 21.0], [-9.97, 3.99, 21.19], [-10.25, 0.95, 21.9], [-8.52, 0.37, 22.1], [-6.94, 4.97, 22.56], [-7.44, 1.65, 22.88], [-8.71, 3.57, 23.07], [-10.29, 6.71, 23.3], [-11.32, 1.31, 23.36], [-11.95, 6.02, 23.89], [-10.52, 2.67, 24.28], [-7.52, 7.43, 24.29], [-9.17, 6.66, 24.79], [-8.66, 4.92, 25.04], [-11.55, 5.36, 25.57], [-11.02, 3.62, 25.73], [-7.1, 2.74, 26.26], [-9.91, 7.58, 26.14], [-8.07, 4.33, 26.69], [-7.25, 1.01, 27.05], [-9.77, 3.56, 27.13], [-11.92, 6.83, 27.44], [-11.18, 1.07, 28.22], [-7.2, 5.15, 28.01], [-9.76, 2.28, 28.43], [-8.39, 1.03, 28.52], [-8.95, 6.29, 48.72], [-7.07, 7.3, 48.13], [-7.17, 1.97, 48.22], [-8.97, 4.27, 47.77], [-7.09, 5.25, 47.03], [-5.34, 0.05, 45.95], [-7.2, 1.09, 45.23], [-9.0, 3.41, 45.03], [-7.05, 5.78, 44.87], [-8.92, 6.82, 44.18], [-7.16, 1.54, 42.94], [-5.28, 2.55, 42.23], [-7.08, 4.91, 42.09], [-8.88, 7.28, 41.96], [-5.32, 0.49, 41.24], [-5.25, 3.03, 40.04], [-7.12, 4.04, 39.33], [-8.92, 6.41, 39.19], [-5.29, 0.97, 39.05], [-7.15, 1.98, 38.34], [-7.09, 4.52, 37.14], [-8.95, 5.53, 36.42], [-5.33, 0.1, 36.29], [-7.13, 2.46, 36.15], [-8.99, 3.47, 35.44], [-8.87, 6.01, 34.26], [-7.04, 7.0, 33.47], [-7.13, 1.61, 33.33], [-8.93, 3.95, 33.3], [-7.06, 4.9, 32.48], [-7.01, 7.49, 31.3], [-7.27, 0.57, 30.54], [-9.03, 3.09, 30.51], [-7.09, 5.44, 30.17], [-9.02, 6.35, 29.88], [-5.2, 6.29, 48.72], [-3.32, 7.3, 48.13], [-3.43, 1.97, 48.22], [-5.22, 4.27, 47.77], [-3.35, 5.25, 47.03], [-1.59, 0.05, 45.95], [-3.45, 1.09, 45.23], [-5.26, 3.41, 45.03], [-3.31, 5.78, 44.87], [-5.17, 6.82, 44.18], [-3.42, 1.54, 42.94], [-1.54, 2.55, 42.23], [-3.34, 4.91, 42.09], [-5.14, 7.28, 41.96], [-1.57, 0.49, 41.24], [-1.51, 3.03, 40.04], [-3.37, 4.04, 39.33], [-5.17, 6.41, 39.19], [-1.54, 0.97, 39.05], [-3.41, 1.98, 38.34], [-3.34, 4.52, 37.14], [-5.21, 5.53, 36.42], [-1.58, 0.1, 36.29], [-3.38, 2.46, 36.15], [-5.24, 3.47, 35.44], [-5.19, 5.99, 34.23], [-3.3, 6.96, 33.5], [-3.41, 1.57, 33.35], [-5.2, 3.96, 33.23], [-3.34, 4.93, 32.5], [-3.19, 7.46, 31.32], [-3.39, 0.55, 30.65], [-5.31, 2.93, 30.24], [-3.12, 5.5, 30.05], [-5.12, 6.35, 29.7], [-1.46, 6.29, 48.72], [-10.81, 7.3, 48.13], [-10.92, 1.97, 48.22], [-1.48, 4.27, 47.77], [-10.84, 5.25, 47.03], [-9.09, 0.05, 45.95], [-10.95, 1.09, 45.23], [-1.51, 3.41, 45.03], [-10.8, 5.78, 44.87], [-12.67, 6.82, 44.18], [-10.91, 1.54, 42.94], [-9.03, 2.55, 42.23], [-10.83, 4.91, 42.09], [-12.63, 7.28, 41.96], [-9.06, 0.49, 41.24], [-9.0, 3.03, 40.04], [-10.86, 4.04, 39.33], [-1.43, 6.41, 39.19], [-9.04, 0.97, 39.05], [-10.9, 1.98, 38.34], [-10.84, 4.52, 37.14], [-1.46, 5.53, 36.42], [-9.07, 0.1, 36.29], [-10.87, 2.46, 36.15], [-1.5, 3.47, 35.44], [-1.46, 6.01, 34.25], [-10.78, 7.05, 33.62], [-10.92, 1.59, 33.4], [-1.5, 3.93, 33.22], [-10.81, 4.95, 32.7], [-10.77, 7.54, 31.52], [-10.95, 0.66, 30.7], [-1.42, 3.17, 30.37], [-10.78, 5.46, 30.6], [-12.41, 6.52, 29.73]], "largest_force_eV_per_A": 0.055}, "notes_on_the_results": {"warnings": ["In the slab of Er₂O₂Se, the elements' potentials have shifted from the bulk's by amounts that differ by 0.31 eV, and their mean places its edges."]}, "run_times": ["structure search with the learned potential PET-MAD and D3 (249 atoms): 908 s on 16 vCPUs (AMD EPYC).", "r²SCAN+rVV10 potentials and edges of a bulk crystal in our DFT code, 2 runs (5 to 24 atoms): 4 to 10 s each on 16 vCPUs (AMD EPYC).", "HSE06 band edges of a bulk crystal in our DFT code (24 atoms): 11 s on 60 vCPUs (AMD EPYC).", "HSE06 band edges of a bulk crystal in our DFT code (5 atoms): 28 s on 16 vCPUs (AMD EPYC).", "r²SCAN+rVV10 relaxation of a slab in our DFT code, 3 runs (105 to 249 atoms): 95 to 1,213 s each on 16 vCPUs (Intel Xeon).", "r²SCAN+rVV10 single point of a slab in our DFT code, 3 runs (105 to 249 atoms): 71 to 597 s each on 16 vCPUs (AMD EPYC, Intel Xeon)."]}